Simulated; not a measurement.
{"property": "nucleation of a metal on a surface: a small cluster, flat against heaped", "metal": "Nb", "atoms": 2, "substrate": "Cu(100)", "series": ["Nb clusters on Cu(100), by the number of atoms", "Clusters of 2 atoms on Cu(100), by the metal", "Clusters of 2 Nb atoms, by the substrate"], "slab": "The slab was cut from the bulk crystal, and its lowest 32 atoms are held. Its cell has 80 atoms.", "method": "Plane-wave PAW DFT, with a dipole correction, a 3×3 k-mesh and 0.15 eV of Gaussian smearing, from which the energies are extrapolated to none. r²SCAN+rVV10 (cutoff 450 eV) chose the structures. RPBE (420 eV) and PBEsol (420 eV) relaxed those again wherever they give a value, with no wider search. Each of these has its own lattice constant. In the DFT code each final energy had a search for lower electronic states with collinear spins, which doesn't try every magnetic order. There is no spin–orbit, zero-point or thermal term, and no vibrations were calculated. The free atom is in each method's lowest state, which needn't be the real atom's.", "search": "The learned potentials PET-MAD-S v1.6.0 and PET-OMat-S v1.0.0 (with D3) relaxed 200 random, grown and altered starts, and any that split or came within 4.3 Å of its periodic image was dropped. r²SCAN+rVV10 at 450 eV on a 2×2 k-mesh shifted off Γ began to relax 3 of their low structures, and went on with 1, of which 1 had the full settings. A potential also chose some of the relaxations' steps, but every structure here ends on DFT's own forces (at most 0.06 eV/Å, or 0.08 in the other relaxed methods).", "definitions": "A cluster is heaped if an atom sits on top of others, or stands over 1.2 Å above one and clearly further from the slab, so an upright one counts. Any other is called flat, and can be tilted, puckered or even three-dimensional. Either may be a saddle. One under which a bond of the slab has parted counts apart, as reacted. Reactions, alloying and defects weren't searched for. But for their difference, the energies are of the lower of flat and heaped, and a positive binding is a gain.", "known_errors": "This method missed our own marks against measurements. In r²SCAN+rVV10, dimers' binding on metals had a median error of 47% (0.09 eV; always guessing the measured median gives 34%), too strong in 6 of 14, with the right sign in 10 of 11 changes over 0.1 eV. Lone atoms' binding, nearly all on metals, had a median error of 26% (0.53 eV; always guessing the measured median gives 15%), too strong in 21 of 26, with the right sign in 48 of 62 changes over 0.1 eV. Whether the flat cluster of six is the lower gave the observed wetting in 50 of 59 pairs, and wrongly said 'wets' in 9 and 'does not wet' in 0, while guessing that metals alone are wetted gets 50. No nitride, silica or passivated face was among these. A search of twice the effort from another seed, on 25 random pairs of this sort, ended over 0.1 eV lower for 8 of 129 structures and as much higher for 1 (by at most 1.2 eV, or 11% of that one's binding against free atoms). It found 6 forms that the first hadn't, and missed 3. With a denser mesh (and a metal one layer thicker) or a wider sheet, the binding per atom of 12 clusters of four against free atoms moved by at most 0.09 eV (2%). Heaped less flat moved by at most 0.11 eV (10% of its mean size), but for one case whose new search missed the lowest heap, by 2.0 eV.", "doubts": ["Some of these results are doubtful; see the notes after them."], "energies_eV": {"binding per atom, against lone adatoms": {"r²SCAN+rVV10": 1.14, "RPBE": 1.29, "PBEsol": 1.37}, "binding of the last atom, against a lone adatom": {"r²SCAN+rVV10": 2.29, "RPBE": 2.57, "PBEsol": 2.73}, "energy per atom over the bulk metal": {"r²SCAN+rVV10": 1.89, "RPBE": 1.87, "PBEsol": 1.94}, "binding per atom, against free atoms": {"r²SCAN+rVV10": 4.87, "RPBE": 4.51, "PBEsol": 5.76}}, "agreement_on_the_sign": {"binding per atom, against lone adatoms": "all 3 methods agree"}, "forms_not_found": {"heaped": "Of the heaped structures that r²SCAN+rVV10 followed, 1 became flat."}, "structures_in_r²SCAN+rVV10": {"surface_cell_ang": [[10.07, 0.0], [0.0, 10.07]], "flat": {"shape": "a line", "raised_atoms": 0, "distances_between_neighbours_ang": [2.16], "each_atom's_nearest_in_the_slab_ang": ["Cu 2.58, Cu 2.58, Cu 2.68, Cu 2.69", "Cu 2.58, Cu 2.58, Cu 2.68, Cu 2.69"], "heights_over_the_clean_slab's_highest_atom_but_H_ang": [1.9, 1.9], "largest_move_of_a_slab_atom_but_H_ang": 0.13, "bader_charge_e": 0.91, "atoms'_Hirshfeld_moments_muB": [0.0, 0.0], "moment_of_the_cell_muB": 0.0, "work_function_eV": 3.76, "binding_within_the_cluster_lifted_off_and_frozen_eV": 3.5, "binding_of_that_frozen_cluster_to_the_slab_eV": 6.24, "distance_to_its_periodic_image_ang": 7.9, "atoms_from_its_middle_ang": ["Nb 0.00 -1.08 0.00", "Nb 0.00 1.08 0.00"], "nearest_slab_atoms_ang": ["Cu 1.36 0.00 -1.90", "Cu -1.41 0.00 -1.88", "Cu 1.25 -2.54 -1.87", "Cu 1.25 2.54 -1.87", "Cu -1.29 2.54 -1.86", "Cu -1.29 -2.54 -1.86"]}}, "lone_adatom": {"binding_against_the_free_atom_eV": {"r²SCAN+rVV10": 3.72, "RPBE": 3.22, "PBEsol": 4.4}, "in_r²SCAN+rVV10": {"each_atom's_nearest_in_the_slab_ang": ["Cu 2.52, Cu 2.52, Cu 2.52, Cu 2.52"], "heights_over_the_clean_slab's_highest_atom_but_H_ang": [1.75], "largest_move_of_a_slab_atom_but_H_ang": 0.06, "bader_charge_e": 0.66, "atoms'_Hirshfeld_moments_muB": [2.4], "moment_of_the_cell_muB": 3.0, "work_function_eV": 3.89}}, "free_atom's_unpaired_electrons": {"r²SCAN+rVV10": 5.0, "RPBE": 5.0, "PBEsol": 5.0}, "bulk_metal_cohesive_energy_eV": {"r²SCAN+rVV10": 6.76, "RPBE": 6.39, "PBEsol": 7.7}, "clean_slab_in_r²SCAN+rVV10": {"work_function_eV": 4.6}, "notes_on_the_results": {"doubts": ["The program questioned the state or energy of the free atom in PBEsol (fractionally_occupied_shell)."]}, "run_times": ["search for a cluster's structures on the learned potential PET-MAD-S v1.6.0, 2 runs (81 to 82 atoms): 248 to 587 s each on 8 vCPUs (AMD EPYC).", "search for a cluster's structures on the learned potential PET-OMat-S v1.0.0, 2 runs (81 to 82 atoms): 139 to 224 s each on 8 vCPUs (AMD EPYC).", "r²SCAN+rVV10 points of a first look at a cluster (first steps chosen on PET-MAD-S v1.6.0, corrected to them), in the DFT code, 2 runs (81 to 82 atoms): 18 to 22 s each on one H100.", "r²SCAN+rVV10 points of a first look at a cluster (first steps chosen on PET-OMat-S v1.0.0, corrected to them), in the DFT code, 3 runs (81 to 82 atoms): 16 to 19 s each on one H100.", "r²SCAN+rVV10 points that relax a cluster, with the search for lower states (first steps chosen on PET-OMat-S v1.0.0, corrected to them), in the DFT code (82 atoms): 47 s on one H100.", "RPBE points that relax a cluster, with the search for lower states (first steps chosen on PET-OMat-S v1.0.0, corrected to them), in the DFT code (82 atoms): 33 s on one H100.", "PBEsol points that relax a cluster, with the search for lower states (first steps chosen on PET-OMat-S v1.0.0, corrected to them), in the DFT code (82 atoms): 30 s on one H100.", "r²SCAN+rVV10 single points of a cluster lifted off its slab, with the search for lower states, in the DFT code (2 atoms): 11 s on one H100.", "r²SCAN+rVV10 relaxation of a bulk metal in the DFT code, 2 runs (1 atoms): 8 to 10 s each on 8 vCPUs (AMD EPYC).", "r²SCAN+rVV10 relaxation of a clean slab (80 atoms): 418 s on 16 vCPUs (AMD EPYC).", "test of whether clusters break a slab's bonds, on the learned potential PET-MAD-S v1.6.0 (84 atoms): 169 s on 4 vCPUs (AMD EPYC).", "test of whether clusters break a slab's bonds, on the learned potential PET-OMat-S v1.0.0 (84 atoms): 60 s on 4 vCPUs (Intel Xeon).", "r²SCAN+rVV10 points that relax a cluster (first steps chosen on PET-OMat-S v1.0.0, corrected to them), in the DFT code (81 atoms): 50 s on one H100.", "r²SCAN+rVV10 points that relax a cluster, with the search for lower states (first steps chosen on PET-MAD-S v1.6.0, corrected to them), in the DFT code (81 atoms): 91 s on one H100.", "RPBE relaxation of a bulk metal in the DFT code, 2 runs (1 atoms): 6 to 8 s each on 8 vCPUs (AMD EPYC).", "RPBE relaxation of a clean slab, 2 runs (80 atoms): 22 to 231 s each on 16 vCPUs (AMD EPYC).", "RPBE points that relax a cluster, with the search for lower states (first steps chosen on PET-MAD-S v1.6.0, corrected to them), in the DFT code (81 atoms): 34 s on one H100.", "PBEsol relaxation of a bulk metal in the DFT code, 2 runs (1 atoms): 7 to 8 s each on 8 vCPUs (AMD EPYC).", "PBEsol relaxation of a clean slab, 2 runs (80 atoms): 21 to 212 s each on 16 vCPUs (AMD EPYC).", "PBEsol points that relax a cluster, with the search for lower states (first steps chosen on PET-MAD-S v1.6.0, corrected to them), in the DFT code (81 atoms): 33 s on one H100.", "r²SCAN+rVV10 single point of a clean slab, with the search for lower states, in the DFT code (80 atoms): 384 s on 16 vCPUs (AMD EPYC).", "r²SCAN+rVV10 states of a free atom in the DFT code (1 atoms): 89 s on 8 vCPUs (AMD EPYC).", "RPBE single point of a clean slab, with the search for lower states, in the DFT code (80 atoms): 235 s on 16 vCPUs (AMD EPYC).", "RPBE states of a free atom in the DFT code (1 atoms): 17 s on 8 vCPUs (AMD EPYC).", "PBEsol single point of a clean slab, with the search for lower states, in the DFT code (80 atoms): 212 s on 16 vCPUs (AMD EPYC).", "PBEsol states of a free atom in the DFT code (1 atoms): 28 s on 8 vCPUs (AMD EPYC)."]}